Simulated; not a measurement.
{"title": "Diffusion of In through TiC, as an interstitial", "series": ["Guests in TiC, between the sites", "In in conducting carbides, between the sites"], "method": "Plane-wave PAW DFT in our DFT code, in a neutral periodic cell of the ideal crystal, of fixed size, at 0 K, with no zero-point energy or spin–orbit coupling. The learned potentials PET-MAD-S 1.6 and PET-OMat-S 1.0 proposed starting structures, and give none of the values. r²SCAN relaxed them with quicker settings: a 2×2×2 k-mesh, a smearing of 0.2 eV, coarser grids, larger cores for a host's late metals, and plane waves that fade out around 390 eV. r²SCAN's energies are single points at those structures, on a 6×6×6 mesh (interpolated from a coarser one) with that cutoff at 390 eV and a search for lower electronic and magnetic states, and are extrapolated from a smearing of 0.1 eV to none. PBEsol, RPBE and optB86b-vdW gave single points on the coarse mesh, with spin only where r²SCAN has moments and with those structures stretched to each one's own lattice, and take r²SCAN's correction for the mesh.", "search": "As the barrier was high, each potential led a search of its own. In the one that is kept, the potential found 10 forms and tried 66 paths between them. Over both, r²SCAN made 46 relaxations, screened the saddles that could matter by single points, and made 18 climbing-image elastic bands, from bent starts. No saddle's vibrations were calculated. The search lets the guest push out a host atom that stays near, but adds no other defect to the ideal crystal. This is diffusion through the perfect lattice, while in a real film grain boundaries are often much faster.", "definitions": "The migration barrier is the highest saddle of the lowest path found on which the guest can travel without end, over the defect's lowest form. The highest saddle over the guest's own element is the solution energy plus the barrier. The guest comes from body-centred tetragonal In. The host's formation energy takes its carbon from diamond. A relaxation volume is by how much the defect would swell a free crystal, and directions are on the conventional cell's three axes.", "known_errors": "Interstitials' barriers in compounds haven't been checked against measurements. In tests, a final mesh 1.6 times as dense moved 9 barriers by 0.01 eV on average (0.4% of their size, and 0.03 eV at most), and 21 vacancies' formation energies by 0.03 eV on average (1.4% of their size, and 0.13 eV at most). Cells of twice the size moved 14 barriers by 0.09 eV on average (3.0% of their size, and 0.39 eV at most), and 12 vacancies' formation energies by 0.07 eV on average (2.3% of their size, and 0.29 eV at most). VASP in our DFT code's place moved 7 barriers by 0.01 eV on average (0.3% of their size, and 0.02 eV at most), and 4 vacancies' formation energies by 0.01 eV on average (0.3% of their size, and 0.02 eV at most). The search can miss a lower path or form. Of 53 routes that a test searched again, twice as hard and with other potentials, 4 ended with a saddle or a resting form over 0.1 eV lower, and 2 with one that much higher, by up to 23% of the barrier. ", "host": {"name": "TiC", "structure": "rock salt", "space_group": "Fm-3m (225)", "r²SCAN lattice constants, Å": [4.328, 4.328, 4.328], "r²SCAN bulk modulus, GPa": 263, "supercell": "128 sites, at least 12.24 Å from their images", "formation energy, eV per atom": {"r²SCAN": -1.04, "PBEsol": -0.93, "RPBE": -0.88, "optB86b-vdW": -0.97}, "r²SCAN mean Bader charges, e": {"Ti": 1.79, "C": -1.79}, "r²SCAN chemical potentials, in eV from the pure elements'": {"Ti-rich (where C vacancies cost nothing)": {"Ti": -1.29, "C": -0.8}, "C-rich": {"Ti": -2.09, "C": 0.0}}}, "values": {"migration barrier, eV": {"r²SCAN": 4.43, "PBEsol": 4.89, "RPBE": 4.51, "optB86b-vdW": 4.62}, "solution energy, eV": {"r²SCAN": 9.21, "PBEsol": 8.71, "RPBE": 8.77, "optB86b-vdW": 8.92}, "highest saddle over the guest's own element, eV": {"r²SCAN": 13.64, "PBEsol": 13.6, "RPBE": 13.28, "optB86b-vdW": 13.54}, "directions": "That barrier is for travel in all three dimensions.", "with the guest never resting on a host atom's site": {"lowest such form over the lowest of all, eV": {"r²SCAN": 3.12, "PBEsol": 3.89, "RPBE": 3.45, "optB86b-vdW": 3.57}, "migration barrier from that form, eV": {"r²SCAN": 1.32, "PBEsol": 1.13, "RPBE": 1.14, "optB86b-vdW": 1.13}}, "agreement": "r²SCAN, PBEsol, RPBE and optB86b-vdW put the migration barrier from 4.43 to 4.89 eV, a spread of 10% of r²SCAN's value."}, "rates": {"about": "Each is log₁₀ of a rate in s⁻¹, as ν exp(−E/kT) with that functional's energy. ν is 3.6 THz, the frequency in a sine-shaped well of the limiting hop's r²SCAN height, length and mass. That leaves out the entropy and the number of equivalent hops, which can add two or more decades, and an error of 0.1 eV is 0.75 decades at 400 °C.", "one interstitial's passages over the highest saddle": {"100 °C": {"r²SCAN": -47.3, "PBEsol": -53.5, "RPBE": -48.3, "optB86b-vdW": -49.8}, "400 °C": {"r²SCAN": -20.6, "PBEsol": -24.0, "RPBE": -21.2, "optB86b-vdW": -22.0}, "800 °C": {"r²SCAN": -8.3, "PBEsol": -10.4, "RPBE": -8.6, "optB86b-vdW": -9.1}}}, "the lowest form, in r²SCAN": {"form": "The guest is on a site of C, 0.12 Å from its centre. An atom of C (2.2 Å from the guest) lies off the sites, 1.48 Å from an atom of C.", "guest's nearest atoms' distances, Å": {"C": [2.2], "Ti": [2.42, 2.42, 2.44, 2.51, 2.51, 2.57]}, "guest's Bader charge, e": 0.11, "guest's Bader volume, Å³": 15.7, "guest's moment, μB": 0.0, "relaxation volume, Å³": 24.9, "atoms around the guest (x y z from it, Å)": "C 1.10 -1.11 1.55; Ti 0.06 2.41 0.03; Ti -2.42 -0.07 0.04; Ti 0.08 -0.09 -2.43; Ti 2.51 -0.14 -0.02; Ti 0.13 -2.51 -0.02; Ti -0.12 0.11 2.56; C -2.11 2.10 0.03; C 0.07 2.09 -2.14; C -2.10 -0.07 -2.14; C 2.10 -0.22 2.17; C 2.22 2.06 0.04; C 0.21 -2.11 2.17; C -2.07 -2.23 0.04; C 0.05 2.13 2.21; C -2.15 -0.06 2.21; C 2.24 -0.09 -2.14; C 0.08 -2.25 -2.14; C 2.34 -2.35 -0.02"}, "the highest saddle, in r²SCAN": {"on a hop in which": "the guest moves 2.16 Å", "guest's nearest atoms' distances, Å": {"C": [1.95, 1.95], "Ti": [2.24, 2.24]}, "guest's Bader charge, e": 0.78, "guest's Bader volume, Å³": 11.9, "guest's moment, μB": 0.0, "relaxation volume, Å³": 29.9, "atoms around the guest (x y z from it, Å)": "C -1.38 0.00 -1.38; C 1.38 0.00 1.38; Ti 1.58 0.00 -1.58; Ti -1.58 0.00 1.59; C -1.12 2.09 1.13; C -1.12 -2.09 1.13; C 1.13 -2.09 -1.12; C 1.13 2.09 -1.12; Ti -1.15 2.16 -1.15; Ti 1.15 -2.16 1.15; Ti -1.15 -2.16 -1.15; Ti 1.15 2.16 1.15"}, "path": {"about": "Energies here are r²SCAN's with the quicker settings, over form A, which is the lowest with the final ones. These hops can be repeated without end, and each round advances the guest by 2.16 Å along [0 0 1] on average.", "forms": {"A": {"energy, eV": 0.0, "form": "The guest is on a site of C, 0.12 Å from its centre. An atom of C (2.2 Å from the guest) lies off the sites, 1.48 Å from an atom of C."}, "B": {"energy, eV": 3.02, "form": "The guest lies off the sites, 1.84 Å from the nearest."}}, "hops": [{"from": "B", "to": "B", "in which": "the guest moves 2.16 Å", "top, eV": 4.43}]}, "run_times": ["r²SCAN relaxation of the perfect supercell, in our DFT code (128 atoms): 61 s on 16 vCPUs (AMD EPYC).", "r²SCAN single points at the full cutoff, on the fine mesh with a search for lower electronic states, and on the coarse mesh, in our DFT code, 5 runs (128 to 129 atoms): 355 to 441 s each on 32 vCPUs (AMD EPYC, AMD EPYC 9755).", "single points in PBEsol, RPBE, optB86b-vdW, in our DFT code (128 atoms): 114 s on 8 vCPUs (AMD EPYC).", "relaxations of a reference crystal or molecule in each functional, in our DFT code, 8 runs (2 to 8 atoms): 4 to 25 s each on 8 vCPUs (AMD EPYC).", "a search for forms and paths with the learned potential PET-OMat-S 1.0, which only proposes structures (129 atoms): 1,093 s on 8 vCPUs (Intel Xeon).", "a stretch of the search for the lowest path, which is many r²SCAN relaxations and elastic bands, in our DFT code, 6 runs (129 atoms): 1,343 to 3,761 s each on 16 vCPUs (AMD EPYC, Intel Xeon).", "a search for forms and paths with the learned potential PET-MAD-S 1.6, which only proposes structures (129 atoms): 3,769 s on 8 vCPUs (Intel Xeon).", "single points in PBEsol, RPBE, optB86b-vdW, in our DFT code (129 atoms): 29 s on one H100."]}